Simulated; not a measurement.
{"formula": "Ac2NBr3", "space_group": "Ibam", "property": "effective masses", "method": {"name": "r²SCAN+rVV10 without spin–orbit coupling or phonons, as the bare bands' conductivity masses, averaged over each edge's carriers at 300 K", "program": "The DFT code and BoltzTraP2 26.3.1", "known_error": "In our tests against HSE06 with spin–orbit coupling, r²SCAN's mean masses were 8% off for the electrons of 12 semiconductors and 13% off for the holes of nine, which were mostly too light."}, "notes": ["A carrier's mass is the harmonic mean over directions.", "The distance to the next band is the least at one k-point, among the states within 0.1 eV of the edge.", "Spin–orbit coupling on its heavy atoms can change the masses markedly.", "The remaining notes are on the crystal's structure and ground state.", "The gap of a halide in r²SCAN+rVV10 is typically 25 to 35% too narrow, by our tests."], "caution": "The crystal's structure or ground state is in some doubt; see the notes after the results.", "structure": {"cell": {"a": 7.407, "b": 14.702, "c": 6.514}, "sites": [["Ac", "8j", 0.1712, 0.0915, 0], ["N", "4a", 0, 0, 0.25], ["Br", "4b", 0.5, 0, 0.25], ["Br", "8j", 0.2017, 0.807, 0]], "relaxed_in": "r²SCAN+rVV10", "starting_structure": "a guess, made by putting other elements into another crystal's structure, and relaxing or resizing it with learned potentials"}, "values": {"electron_mass_mₑ": 0.75, "electron_masses_by_direction_mₑ": {"along a": 0.44, "along c": 1.1, "along b": 1.2}, "electron_density_of_states_mass_mₑ": 0.83, "effective_density_of_conduction_states_at_300_K_per_cm3": 1.9e+19, "conduction_bottom_at": "Γ", "distance_to_the_next_conduction_band_eV": 0.16, "hole_mass_mₑ": 2.0, "hole_masses_by_direction_mₑ": {"along b": 1.6, "along a": 1.7, "along c": 3.4}, "hole_density_of_states_mass_mₑ": 1.9, "effective_density_of_valence_states_at_300_K_per_cm3": 6.8e+19, "valence_top_at": "Γ", "distance_to_the_next_valence_band_eV": 0.04}, "ground_state": {"method": "r²SCAN+rVV10", "program": "dft", "energy_above_hull_meV_per_atom": 0, "magnetic_order": "none"}, "notes_on_the_results": {"notes": ["The remaining notes are on the crystal's structure and ground state.", "Learned potentials relaxed some other structures of this formula and put them higher, and DFT didn't calculate them, so one may still be lower."]}, "run_times": {"this_property": ["r²SCAN+rVV10 single point with band energies, 6 runs (12 atoms, 32 k-points): from 12 s (bands at 35 k-points) to 45 s (bands at 257 k-points) on 16 vCPUs (AMD EPYC), summing to 2.9 min.", "BoltzTraP2, band interpolation and Boltzmann transport (12 atoms, 9 bands, 479 irreducible k-points): 13 s on 4 vCPUs (Intel Xeon).", "Together these used 48 vCPU-minutes."]}}